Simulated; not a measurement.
{"material": "amorphous Si₅₃Sr₃₉Ti₈ oxide", "family": "silicate, aluminate and oxynitride glasses", "design": {"Al": 0, "Mg": 0, "Sr": 39, "La": 0, "Y": 0, "Sc": 0, "Ta": 0, "Ti": 8, "nitrogen": 0}, "nominal_atomic_percent": {"Si": 20.31, "Sr": 14.94, "Ti": 3.06, "O": 61.69}, "method": "One small cell of this glass, which a learned potential quenched from the melt. r²SCAN in the DFT code relaxed the atoms without spin, in a cell whose volume the potential had set, and HSE06 was run on the result. A gap lies between a cell's highest filled and lowest empty levels at Γ, so tail and defect states count. The formation energy is from the elements' crystals and O₂ and N₂ molecules, with no correction. The quench is many orders of magnitude faster than any real melt's, and the glass has no hydrogen or pores, so a deposited film may be denser or lighter. This composition may crystallise or unmix when it is really melted.", "check_against_measurements": "None of these values has been checked against measurements.", "atoms_in_the_cell": {"O": 50, "Si": 17, "Sr": 12, "Ti": 2}, "shows_crystalline_order": false, "formation_energy_ev_per_atom": -3.12, "r2scan_gap_ev": 3.901, "hse06_gap_ev": 5.288, "relaxation": {"converged": true, "steps": 9, "energy_change_ev": -0.137, "largest_force_left_ev_per_angstrom": 0.057}, "structure_from_the_learned_potential": {"cubic_cell_side_angstrom": 10.689, "positions_angstrom": {"O": [[4.464, 8.655, 4.683], [10.472, 10.562, 1.617], [0.625, 5.53, 1.128], [6.344, 0.669, 1.263], [3.216, 3.827, 2.568], [3.38, 1.028, 8.254], [9.722, 2.564, 2.157], [3.639, 0.749, 5.151], [9.694, 4.548, 3.84], [8.064, 8.944, 1.849], [1.817, 2.821, 5.107], [8.778, 6.778, 2.898], [1.243, 0.414, 6.398], [0.308, 6.873, 4.229], [7.083, 6.739, 0.812], [9.604, 1.288, 7.288], [7.507, 2.95, 3.682], [4.326, 2.824, 6.491], [4.737, 9.329, 1.58], [6.167, 10.337, 6.1], [7.617, 2.459, 8.596], [1.095, 5.363, 6.64], [10.003, 1.089, 4.727], [9.435, 1.077, 9.991], [5.521, 0.102, 3.72], [1.713, 7.516, 10.558], [3.794, 1.179, 1.924], [6.821, 4.569, 9.967], [6.176, 4.514, 7.457], [3.795, 9.542, 6.725], [5.468, 4.695, 1.513], [7.793, 10.489, 8.41], [8.127, 4.449, 1.54], [3.519, 4.937, 7.903], [1.25, 5.139, 9.3], [2.353, 8.78, 3.092], [3.636, 6.405, 2.588], [1.103, 1.678, 0.205], [8.657, 6.255, 5.516], [3.2, 5.224, 0.271], [6.175, 7.416, 3.18], [4.562, 5.168, 5.427], [1.088, 8.054, 8.006], [0.528, 9.789, 9.968], [3.058, 9.316, 9.314], [1.64, 3.051, 7.803], [7.072, 8.171, 7.503], [8.835, 4.711, 8.211], [9.933, 9.443, 6.14], [5.421, 9.986, 8.619]], "Si": [[1.699, 5.878, 0.009], [7.471, 7.524, 2.268], [8.62, 1.174, 8.572], [9.553, 6.175, 4.2], [6.637, 9.701, 7.523], [4.641, 4.355, 6.824], [8.717, 3.589, 2.86], [4.71, 10.199, 5.249], [3.842, 10.194, 8.191], [7.386, 4.107, 8.501], [1.882, 4.661, 7.841], [1.57, 8.674, 9.375], [10.312, 0.301, 6.089], [0.078, 0.431, 0.14], [3.877, 5.034, 1.763], [5.054, 0.195, 2.108], [6.857, 5.113, 0.781]], "Sr": [[1.666, 8.684, 5.683], [9.508, 7.283, 7.473], [6.259, 6.897, 5.544], [0.224, 8.117, 1.991], [2.143, 5.17, 4.381], [5.009, 2.711, 3.973], [8.327, 0.522, 2.925], [1.311, 1.493, 2.974], [3.313, 2.252, 10.386], [6.679, 9.356, 10.621], [10.083, 3.513, 6.171], [10.107, 3.647, 10.634]], "Ti": [[4.026, 8.215, 2.926], [2.563, 1.846, 6.416]]}}, "structure_relaxed_by_dft": {"cubic_cell_side_angstrom": 10.689, "positions_angstrom": {"O": [[4.467, 8.703, 4.603], [10.49, 10.573, 1.641], [0.603, 5.532, 1.115], [6.353, 0.661, 1.249], [3.249, 3.871, 2.651], [3.386, 0.996, 8.264], [9.729, 2.556, 2.161], [3.622, 0.77, 5.126], [9.7, 4.556, 3.821], [8.102, 8.944, 1.753], [1.769, 2.824, 5.139], [8.853, 6.797, 2.833], [1.243, 0.413, 6.418], [0.316, 6.875, 4.254], [7.133, 6.717, 0.78], [9.617, 1.281, 7.309], [7.528, 2.929, 3.713], [4.285, 2.84, 6.49], [4.682, 9.383, 1.604], [6.175, 10.337, 6.081], [7.629, 2.412, 8.642], [1.082, 5.328, 6.665], [10.011, 1.131, 4.744], [9.445, 1.021, 10.001], [5.525, 0.161, 3.705], [1.74, 7.485, 10.552], [3.797, 1.232, 1.907], [6.818, 4.51, 10.0], [6.163, 4.435, 7.5], [3.809, 9.54, 6.69], [5.464, 4.734, 1.546], [7.816, 10.45, 8.382], [8.117, 4.434, 1.57], [3.51, 4.927, 7.94], [1.245, 5.113, 9.318], [2.304, 8.835, 3.09], [3.604, 6.444, 2.588], [1.093, 1.688, 0.208], [8.62, 6.266, 5.455], [3.182, 5.189, 0.313], [6.247, 7.434, 3.141], [4.564, 5.215, 5.502], [1.031, 8.048, 8.029], [0.587, 9.774, 10.009], [3.084, 9.258, 9.27], [1.679, 3.023, 7.831], [7.059, 8.168, 7.468], [8.806, 4.688, 8.203], [9.922, 9.454, 6.103], [5.427, 9.992, 8.603]], "Si": [[1.697, 5.853, 0.016], [7.527, 7.53, 2.223], [8.637, 1.133, 8.585], [9.556, 6.181, 4.17], [6.63, 9.695, 7.508], [4.629, 4.357, 6.864], [8.72, 3.572, 2.877], [4.716, 10.239, 5.215], [3.848, 10.17, 8.169], [7.379, 4.055, 8.53], [1.88, 4.633, 7.863], [1.591, 8.646, 9.371], [10.321, 0.309, 6.088], [0.102, 0.415, 0.159], [3.877, 5.056, 1.8], [5.052, 0.254, 2.101], [6.858, 5.104, 0.804]], "Sr": [[1.654, 8.687, 5.709], [9.472, 7.302, 7.413], [6.239, 6.958, 5.474], [0.216, 8.116, 1.957], [2.154, 5.175, 4.428], [5.042, 2.724, 4.028], [8.32, 0.506, 2.937], [1.348, 1.507, 2.968], [3.3, 2.268, 10.314], [6.602, 9.361, 10.639], [10.055, 3.499, 6.144], [10.109, 3.638, 10.67]], "Ti": [[3.948, 8.265, 2.886], [2.544, 1.848, 6.42]]}}, "run_times": ["a learned potential's quench at 7 K/ps in LAMMPS, 4 melts to a run, 4 runs (399 to 400 atoms): 2,406 to 3,253 s each on 4 vCPUs (AMD EPYC, Intel Xeon).", "a learned potential's quench of 6 small cells in LAMMPS (78 atoms): 177 s on 4 vCPUs (AMD EPYC).", "r²SCAN relaxation, 6 runs (78 to 81 atoms): 38 to 141 s each on 16 vCPUs (AMD EPYC, Intel Xeon).", "r²SCAN single point, 6 runs (78 to 81 atoms): 6 to 16 s each on 16 vCPUs (AMD EPYC, Intel Xeon).", "HSE06 single point, 6 runs (78 to 81 atoms): 12 to 34 s each on 16 vCPUs (AMD EPYC, Intel Xeon)."]}